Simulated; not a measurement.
{"material": "Pnnm PtO₂(110) on P-4m2 InGaSb₂(001) [zincblende (100)]", "family": "junctions of semiconductors and insulators", "design": {"substrate": "InGaSb2", "film": "PtO2", "fit": 1}, "method": "One abrupt interface between two stoichiometric slabs in vacuum, at 0 K, with the film strained to the substrate. Indices are on the axes of each space group's standard setting. Each crystal was relaxed beforehand in r²SCAN+rVV10 in VASP. The learned potential PET-MAD ranked its faces and endings, and with D3 chose the arrangement, and but for magnetic metals and some other magnets set the film's thinning and inner displacements and each slab's far face, which DFT holds as they are. r²SCAN+rVV10 in our DFT code (PAW, 480 eV, dipole correction) relaxed up to 6 Å on each side of the interface, and the same atoms of each slab alone, for up to three pairs of endings. The values are those of the pair with the highest work of separation less the cost of its two cuts, which is the potential's less what the bare slabs gain in DFT. A further search with PET-MAD and D3 then tried InGaSb₂(001) with endings that keep alternate atoms of a plane, as on a chessboard. Its best pair of endings was relaxed in the same way, with its next if that was within 0.5 J/m², unless the potential put them over 1.5 J/m² behind the first search's best. They're ranked against single points of the first search's leading pair on that build, whose relaxed bare film they use where they share it. In that ranking the cuts' costs are from the bare slabs' DFT energies. Any lead of under 0.4 J/m² then counts as a tie, as does one against a further pair that rests on the cost of a slab whose two faces are unlike. Band edges are those of the unstrained bulk crystals in HSE06, plus any spin–orbit shift, lined up by the atoms' potentials in each slab's middle, and followed to the interface along any field there. The spin–orbit shifts of InGaSb₂ and PtO₂ are HSE06's own, on that build. They're how far the whole zone's edges move, against the mean potential, when the coupling is turned on.", "check_against_measurements": {"summary": "The valence offsets were compared with published measurements on 103 pairs, whatever face was measured, and the conduction offsets on 40, many of them derived from measured gaps. They were 0.91 and 0.93 eV off (root mean square). Half of the valence offsets were within 0.38 eV, but 19 missed by over 1 eV, and the worst by 3.9 eV. Sorted afterwards, those with a face that is said to be made neutral by a partly filled plane, or with a warning of a field, did no better than predicting no change, and those with a gap of over 6 eV were about 1.2 eV off. The work and the dipole are unchecked. About a fifth of the library was added after this comparison: most of its magnets, ordered alloys and semimetals, every crystal of over 24 atoms, and those with Pr, Nd or a noble gas.", "properties": {"valence offset": {"bar": "missed, with a mean error in a change of 0.92 eV, against a bar of 0.35 and 1.76 for predicting no change", "least_change_taken_as_resolved": "0.95 eV"}, "conduction offset": {"bar": "missed, with a mean error in a change of 0.70 eV, against a bar of 0.35 and 1.42 for predicting no change", "least_change_taken_as_resolved": "0.95 eV"}}}, "warnings": ["Under this face, InGaSb₂'s ordered cell has planes with unlike shares of In and Ga, where a random alloy's are alike. So its bare levels and the values belong to this ordering and ending, and needn't be the alloy's.", "InGaSb₂ is a small ordered cell, which stands for a crystal whose mixed atoms are usually disordered. Its gap and band edges may differ from a random one's by a few tenths of an eV.", "Nothing tests how far the two crystals would react in time, or whether this interface could be grown. Other faces, endings or oxygen contents can give very different values."], "caution": "Some of these results are doubtful; see the notes after them.", "substrate": {"formula": "InGaSb2", "space_group": "P-4m2", "lattice_lengths_A": [4.445, 4.445, 6.388], "face": "(001)", "cells_in_the_ending": 2, "outer_planes_before_relaxing": "Sb, Ga₂ at 1.5 Å, Sb₂ at 3.0 Å", "on_the_relaxed_bare_face": "each element's outermost atom lies at a depth of 0.0 Å for Sb, 1.8 Å for Ga and 4.8 Å for In", "hse06_gap_eV": 0.08, "r2scan_rvv10_gap_without_spin_orbit_coupling_eV": 0.07, "spin_orbit_coupling_included": true, "bare_ionisation_energy_eV": null, "bare_electron_affinity_eV": null}, "film": {"formula": "PtO2", "space_group": "Pnnm", "lattice_lengths_A": [4.501, 4.525, 3.154], "face": "(110)", "cells_in_the_ending": 1, "outer_planes_before_relaxing": "O, O at 0.9 Å, Pt₂ at 1.2 Å, O at 1.5 Å", "on_the_relaxed_bare_face": "each element's outermost atom lies at a depth of 0.0 Å for O and 1.2 Å for Pt", "note": "The lattice lengths are the unstrained crystal's, and the bare levels the strained film's.", "hse06_gap_eV": 2.06, "r2scan_rvv10_gap_without_spin_orbit_coupling_eV": 0.88, "spin_orbit_coupling_included": true, "bare_ionisation_energy_eV": 8.1, "bare_electron_affinity_eV": 6.04}, "fit": "2 cells of PtO₂(110) on 2 of InGaSb₂(001), with [1-10] along [110], in 39.5 Å² and 116 atoms; the film is strained by −0.4% and −1.5% in the plane and +0.6% along its normal", "values": {"valence_offset_eV": -0.85, "conduction_offset_eV": 1.13, "work_of_separation_J_per_m2": null, "shortest_distance_across_A": 1.92, "interface_dipole_eV": null, "alignment": "straddling (type I), with the lower conduction edge in InGaSb₂ and the higher valence edge in InGaSb₂"}, "standard_errors": {"work_of_separation_J_per_m2": null, "valence_offset_eV": 0.12, "conduction_offset_eV": 0.12, "interface_dipole_eV": null, "shortest_distance_across_A": 0.1}, "definitions": {"valence_offset_eV": "The film's valence edge less the substrate's.", "conduction_offset_eV": "The film's conduction edge less the substrate's.", "work_of_separation_J_per_m2": "The energy to part the interface into two relaxed slabs, with the film still strained.", "shortest_distance_across_A": "The shortest distance between an atom of the substrate and one of the film.", "interface_dipole_eV": "How far joining raises the film's levels against the substrate's, from where a common vacuum level puts them.", "standard_errors": "Rough allowances for tied endings, a field in a slab, charge in r²SCAN's bands or a semimetal's gap on the k-mesh. They aren't statistical, and leave out the method's own error."}, "search": ["InGaSb₂(001) is made neutral by a partly filled outer plane, and ends, before relaxing and in 2 cells of its face, in Sb, Ga₂ at 1.5 Å, Sb₂ at 3.0 Å", "PtO₂ ends, before relaxing and in one cell of its face, in O, O at 0.9 Å, Pt₂ at 1.2 Å, O at 1.5 Å", "InGaSb₂'s indices are on its ordered cell's axes, and its (001) is the (100) face of its parent zincblende"], "other_endings": null, "bonding": "shortest distance across 1.92 Å (O–Ga, the film's atom first); contacts within 1.17 times their covalent radii and 0.7 Å of both atoms' shortest: O–Ga 7.6 per nm² at 1.92–2.09 Å, Pt–Ga 2.5 per nm² at 2.41 Å, Pt–Sb 2.5 per nm² at 2.67 Å", "structure": {"cell_A": [[4.445, 4.445, 0.0], [-4.445, 4.445, 0.0], [0.0, 0.0, 61.44]], "symbols": "Sb In In Sb Sb Ga Ga Sb Sb In In Sb Sb Ga Ga Sb Sb In In Sb Sb Ga Ga Sb Sb In In Sb Sb Ga Ga Sb O O Pt Pt O O O O Pt Pt O O O O Pt Pt O O O O Pt Pt O O O O Pt Pt O O O O Pt Pt O O O O Pt Pt O O O O Pt Pt O O O O Pt Pt O O O O Pt Pt O O O O Pt Pt O O O O Pt Pt O O O O Pt Pt O O O O Pt Pt O O", "substrate_atoms": 32, "positions_from_the_learned_potential_A": [[2.21, 4.02, 6.77], [3.91, 4.52, 8.85], [0.51, 4.52, 8.84], [0.02, 6.73, 10.49], [-0.02, 2.29, 10.48], [-2.23, 6.64, 11.97], [-2.22, 2.24, 12.01], [2.22, 4.44, 13.48], [-2.22, 4.44, 13.48], [0.0, 0.0, 15.18], [0.0, 4.44, 15.18], [0.0, 6.67, 16.89], [0.0, 2.22, 16.89], [2.22, 2.22, 18.38], [-2.22, 2.22, 18.38], [2.22, 4.44, 19.87], [-2.22, 4.44, 19.87], [0.0, 0.0, 21.57], [0.0, 4.44, 21.57], [0.0, 6.67, 23.28], [0.0, 2.22, 23.28], [2.22, 2.22, 24.77], [-2.22, 2.22, 24.77], [2.22, 4.44, 26.25], [-2.22, 4.44, 26.25], [-0.01, 8.78, 27.96], [-0.0, 4.4, 27.99], [0.86, 6.62, 29.54], [-0.64, 2.17, 29.65], [-0.52, 6.89, 31.8], [-1.15, 3.27, 32.01], [-2.65, 5.5, 31.52], [2.05, 6.04, 54.67], [0.25, 2.02, 53.88], [-0.02, 3.97, 53.49], [3.31, 5.08, 53.48], [1.94, 3.7, 53.24], [2.4, 6.39, 52.23], [-0.25, 3.73, 51.48], [2.44, 4.2, 50.6], [2.18, 6.16, 50.27], [1.07, 2.83, 50.26], [-0.31, 1.45, 49.93], [0.17, 4.16, 49.04], [1.96, 5.94, 48.27], [0.23, 1.99, 47.4], [-0.04, 3.94, 47.05], [3.3, 5.05, 47.05], [1.92, 3.67, 46.71], [2.41, 6.39, 45.83], [-0.25, 3.72, 45.06], [2.46, 4.22, 44.18], [2.2, 6.17, 43.84], [1.08, 2.84, 43.84], [-0.29, 1.46, 43.5], [0.2, 4.18, 42.62], [1.98, 5.96, 41.85], [0.25, 2.01, 40.97], [-0.02, 3.96, 40.63], [3.32, 5.07, 40.63], [1.94, 3.69, 40.29], [2.43, 6.41, 39.41], [-0.23, 3.75, 38.64], [2.48, 4.24, 37.75], [2.22, 6.19, 37.42], [1.11, 2.86, 37.43], [-0.27, 1.48, 37.1], [0.19, 4.16, 36.23], [1.98, 5.93, 35.42], [0.19, 1.95, 34.51], [-0.07, 3.89, 34.07], [3.25, 5.01, 34.15], [1.88, 3.63, 33.64], [2.28, 6.32, 32.87], [-0.17, 8.26, 54.67], [-1.97, 4.24, 53.88], [-2.24, 6.19, 53.49], [1.09, 7.31, 53.48], [-0.29, 5.93, 53.24], [0.17, 8.61, 52.23], [-2.48, 5.95, 51.48], [0.22, 6.43, 50.6], [-0.04, 8.38, 50.27], [-1.15, 5.05, 50.26], [-2.53, 3.67, 49.93], [-2.05, 6.38, 49.04], [-0.26, 8.16, 48.27], [-2.0, 4.21, 47.4], [-2.26, 6.16, 47.05], [1.07, 7.27, 47.05], [-0.3, 5.89, 46.71], [0.19, 8.61, 45.83], [-2.47, 5.95, 45.06], [0.24, 6.44, 44.18], [-0.03, 8.4, 43.84], [-1.14, 5.06, 43.84], [-2.51, 3.68, 43.5], [-2.02, 6.4, 42.62], [-0.24, 8.18, 41.85], [-1.97, 4.23, 40.97], [-2.24, 6.18, 40.63], [1.1, 7.3, 40.63], [-0.28, 5.91, 40.29], [0.21, 8.64, 39.41], [-2.45, 5.97, 38.64], [0.26, 6.46, 37.74], [-0.01, 8.42, 37.42], [-1.11, 5.08, 37.42], [-2.5, 3.7, 37.1], [-2.04, 6.39, 36.21], [-0.28, 8.16, 35.42], [-2.0, 4.19, 34.56], [-2.33, 6.11, 34.1], [1.07, 7.26, 34.23], [-0.31, 5.89, 33.64], [0.03, 8.39, 32.85]], "relaxed_positions_A": [[2.21, 4.02, 6.77], [3.91, 4.52, 8.85], [0.51, 4.52, 8.84], [0.02, 6.73, 10.49], [-0.02, 2.29, 10.48], [-2.23, 6.64, 11.97], [-2.22, 2.24, 12.01], [2.22, 4.44, 13.48], [-2.22, 4.44, 13.48], [0.0, 0.0, 15.18], [0.0, 4.44, 15.18], [0.0, 6.67, 16.89], [0.0, 2.22, 16.89], [2.22, 2.22, 18.38], [-2.22, 2.22, 18.38], [2.22, 4.44, 19.87], [-2.22, 4.44, 19.87], [0.0, 0.0, 21.57], [0.0, 4.44, 21.57], [0.0, 6.67, 23.28], [0.0, 2.22, 23.28], [2.22, 2.22, 24.77], [-2.22, 2.22, 24.77], [2.22, 4.44, 26.25], [-2.22, 4.44, 26.25], [-0.01, 8.79, 27.96], [-0.0, 4.41, 27.99], [0.87, 6.63, 29.53], [-0.68, 2.18, 29.6], [-0.49, 6.85, 31.83], [-1.1, 3.26, 32.0], [-2.64, 5.48, 31.53], [2.02, 5.98, 54.66], [0.22, 1.96, 53.86], [-0.05, 3.91, 53.48], [3.28, 5.02, 53.47], [1.9, 3.65, 53.23], [2.36, 6.33, 52.22], [-0.29, 3.67, 51.46], [2.41, 4.15, 50.58], [2.15, 6.1, 50.25], [1.04, 2.77, 50.25], [-0.34, 1.39, 49.92], [0.14, 4.1, 49.03], [1.93, 5.88, 48.26], [0.2, 1.93, 47.38], [-0.07, 3.88, 47.04], [3.26, 4.99, 47.04], [1.89, 3.61, 46.7], [2.38, 6.33, 45.82], [-0.28, 3.67, 45.05], [2.43, 4.16, 44.17], [2.17, 6.11, 43.83], [1.05, 2.78, 43.83], [-0.32, 1.4, 43.49], [0.17, 4.12, 42.61], [1.95, 5.9, 41.84], [0.22, 1.95, 40.96], [-0.05, 3.9, 40.61], [3.29, 5.01, 40.61], [1.91, 3.63, 40.28], [2.4, 6.35, 39.39], [-0.26, 3.69, 38.62], [2.48, 4.2, 37.76], [2.21, 6.15, 37.42], [1.1, 2.82, 37.43], [-0.28, 1.44, 37.08], [0.21, 4.15, 36.24], [2.0, 5.92, 35.41], [0.22, 1.93, 34.54], [-0.05, 3.86, 34.08], [3.27, 4.99, 34.17], [1.9, 3.61, 33.65], [2.31, 6.3, 32.88], [-0.2, 8.2, 54.66], [-2.0, 4.18, 53.86], [-2.27, 6.14, 53.48], [1.06, 7.25, 53.47], [-0.32, 5.87, 53.23], [0.14, 8.55, 52.22], [-2.51, 5.89, 51.46], [0.19, 6.37, 50.58], [-0.07, 8.33, 50.25], [-1.18, 4.99, 50.25], [-2.56, 3.61, 49.92], [-2.08, 6.32, 49.03], [-0.29, 8.1, 48.26], [-2.03, 4.15, 47.38], [-2.29, 6.1, 47.04], [1.04, 7.21, 47.04], [-0.33, 5.83, 46.7], [0.16, 8.55, 45.82], [-2.5, 5.89, 45.05], [0.21, 6.38, 44.17], [-0.06, 8.34, 43.83], [-1.17, 5.0, 43.83], [-2.54, 3.62, 43.49], [-2.05, 6.34, 42.61], [-0.27, 8.12, 41.84], [-2.0, 4.17, 40.96], [-2.27, 6.13, 40.61], [1.07, 7.24, 40.61], [-0.31, 5.86, 40.28], [0.18, 8.58, 39.39], [-2.48, 5.91, 38.62], [0.25, 6.42, 37.76], [-0.02, 8.37, 37.41], [-1.12, 5.04, 37.43], [-2.51, 3.66, 37.08], [-2.03, 6.37, 36.22], [-0.26, 8.13, 35.41], [-1.98, 4.17, 34.59], [-2.31, 6.08, 34.11], [1.1, 7.25, 34.23], [-0.29, 5.87, 33.66], [0.05, 8.38, 32.87]], "largest_force_eV_per_A": 0.015}, "notes_on_the_results": {"warnings": ["InGaSb₂'s bare levels, and so the dipole, are those of its partly filled plane, and may be far from a real surface's. So may the line-up, where the crystals hardly bond.", "Spin–orbit coupling may close or invert InGaSb₂'s gap, so its edges may be out by a few tenths of an eV.", "Alone, the slab of PtO₂ has states deep in its gap, as a face that isn't fully reconstructed does. Its bare levels, the dipole and the work may therefore be far from a real surface's, and so may the line-up where the crystals hardly bond.", "The joined cell has rearranged, moving an atom of Ga in InGaSb₂ by 1.9 Å, and another search could end elsewhere.", "Another arrangement ties with the reported one, so its values could have come first.", "The comparison with measurements was made on an earlier build than this pair's runs, and wasn't repeated on theirs.", "The comparison with measurements had no search of the whole zone, and took every spin–orbit shift from r²SCAN, so it doesn't test how the edges of InGaSb₂ and PtO₂ are found here."], "why_null": "Values of bare_ionisation_energy_eV, bare_electron_affinity_eV, interface_dipole_eV, other_endings and work_of_separation_J_per_m2 that aren't known to be sound are left out."}, "run_times": ["structure search with the learned potential PET-MAD and D3 (116 atoms): 230 s on 16 vCPUs (Intel Xeon).", "r²SCAN+rVV10 potentials and edges of a bulk crystal in our DFT code, 2 runs (4 to 6 atoms): 4 to 5 s each on 16 vCPUs (AMD EPYC).", "HSE06 band edges of a bulk crystal in our DFT code, 2 runs (4 to 6 atoms): 6 s each on 16 vCPUs (AMD EPYC).", "r²SCAN+rVV10 relaxation of a slab in our DFT code, 5 runs (32 to 116 atoms): 77 to 861 s each on 16 vCPUs (Intel Xeon).", "r²SCAN+rVV10 single point of a slab in our DFT code, 5 runs (32 to 116 atoms): 33 to 280 s each on 16 vCPUs (Intel Xeon).", "structure search with the learned potential PET-MAD and D3 (116 atoms): 369 s on 16 vCPUs (AMD EPYC).", "r²SCAN+rVV10 single point of a slab in our DFT code, 3 runs (116 atoms): 149 to 529 s each on 16 vCPUs (AMD EPYC, Intel Xeon).", "r²SCAN+rVV10 single point of a slab in our DFT code, 4 runs (32 to 84 atoms): 58 to 121 s each on 8 vCPUs (AMD EPYC, Intel Xeon).", "potentials and band edges of a bulk crystal in our DFT code, in r²SCAN+rVV10, 2 runs (4 to 6 atoms): 3 to 5 s each on 16 vCPUs (AMD EPYC).", "r²SCAN+rVV10 relaxation of a slab in our DFT code, 2 runs (116 atoms): 434 to 814 s each on 32 vCPUs (Intel Xeon).", "r²SCAN+rVV10 relaxation of a slab in our DFT code, 2 runs (32 atoms): 88 to 109 s each on 16 vCPUs (AMD EPYC, Intel Xeon).", "energies of bare slabs, with their faces cut and relaxed, in the learned potential PET-MAD with D3, 2 runs (32 atoms): 29 to 52 s each on 4 vCPUs (AMD EPYC).", "HSE06 band edges of InGaSb₂, at listed points and over the zone, in our DFT code (4 atoms): 8 s on 16 vCPUs (AMD EPYC).", "HSE06 band edges of InGaSb₂ over the zone, without and with spin–orbit coupling, each started from r²SCAN, in our DFT code (4 atoms): 70 s on 16 vCPUs (Intel Xeon).", "HSE06 band edges of PtO₂, at listed points and over the zone, in our DFT code (6 atoms): 10 s on 16 vCPUs (Intel Xeon).", "HSE06 band edges of PtO₂ over the zone, without and with spin–orbit coupling, each started from r²SCAN, in our DFT code (6 atoms): 64 s on 16 vCPUs (Intel Xeon)."]}